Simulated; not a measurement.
{"reaction": "Nb(N(CH3)2)5 + AlH3 → NbH(N(CH3)2)4 + AlH2(N(CH3)2)", "what": "Exchange of ligands in the gas: N(CH3)2 on Nb changes places with H on the Al of AlH3.", "about": "One reaction of two uncharged molecules in the gas. The first is a precursor for atomic layer or chemical vapour deposition, a fragment of one or the product of its earlier exchanges, and the other a co-reactant, etchant, by-product or radical that it may meet. Such reactions run where doses overlap, and are only analogues of those on a surface. The reaction was listed by rule, so the same pair may react faster in another way, and its molecules may never have been made. Each is taken as a monomer, though some, such as BH3 and many of Al's, dimerise. Formulas show which atoms are joined, and no multiple bonds.", "method": {"program": "PySCF 2.15.1, in Gaussian basis sets with density fitting. Elements beyond Kr have scalar-relativistic core potentials, and lighter ones no relativity.", "search": "The learned potential OrbMol-v2 searched each molecule's shapes, conformers and spins. It sought the path from random guesses with the bonds half made, and by drawing the free molecules together, and followed each saddle down on both sides. Isomers of one complex are taken to interconvert freely.", "structures": "The lowest few forms of each molecule and the lowest path's saddles were relaxed in ωB97X-D3(BJ), in def2-TZVP with def2-SVP on C and H. So were that path's intermediates, and the reactants' complex and the deepest one where the potential binds them by over 34 kJ/mol, in one whole spin. That functional also gave the harmonic vibrations (by finite differences), the dipoles, the Mayer bond orders and the Hirshfeld charges, whose free atoms are spherical, spin-restricted Hartree–Fock ones.", "energies": "Single points on those structures in def2-TZVPD, with no counterpoise correction. ωB97M-V is the main method, and each molecule has the spin that is lowest in it. Open shells are unrestricted, and so is a singlet saddle, pair's complex or molecule with a partly filled d shell, where ωB97X-D3(BJ) finds that lower. Those states were tested for stability only in that functional, from which the others start. The d⁰ molecules of Cr, Ru and Os were tested too, unless a doubt says otherwise, but are taken as open shells only where all four functionals prefer that by 8 kJ/mol or more, since exact exchange favours it. Other singlet molecules are restricted and untested. r²SCAN has no exact exchange, and usually puts barriers too low. Spin–orbit coupling is left out, but for the levels of free O, OH and halogen atoms, which are from separate first-order PBE0 runs in our DFT code.", "thermal_terms": "Ideal gases at 1 bar, of rigid rotors with unscaled harmonic vibrations, each in one conformer. The entropy of modes under about 100 cm⁻¹ is damped by Grimme's formula. All the methods share these terms.", "rates": "Transition-state theory from the free reactants over each saddle, with Eckart's tunnelling. That is in series with their meeting, as hard spheres 5 Å across, and with the products' parting, by detailed balance with such a meeting (or for a single product, with its falling apart at kT/h). They're forward rates, in the limit of high pressure, with any complex in a steady state. An error of 10 kJ/mol changes one eightfold at 300 °C. The shared entropies' error can be tenfold too, and isn't in the spread."}, "known_errors": ["Against measurements on small molecules, ωB97M-V missed three of our five marks. Its reaction enthalpies are off by 7 kJ/mol on average (8%) in 27 cases with no transition metal, which passed, and by 20 (24%) in 14 with one, which missed. Its 16 rates of abstraction are off threefold on average, which passed. Its 12 other rates are off twentyfold, and their changes between like cases by 106%, which missed. The worst are its only two of transition metals: Ti(NMe2)4 with NH3 is ten million times too slow, for no known reason, and Fe(CO)4 with H2, which changes spin, 20,000 times too fast. Its 20 activation energies are off by 7 kJ/mol (42%), which missed. In that order CCSD(T), which lacks that Ti case, is off by 6%, 16%, elevenfold, eightfold and 21%. Four more cases have no calculated rate. Nearly all the rates are of silanes and germanes, and none is of Mo, W, Ru, Rh or Ir, nor of an exchange between centres, a silylation, an addition to an oxo or a transfer of O.", "In 47 random cases with a rate, most of them small, a separate search from other random starts gave one over ten times higher in 1 (2%), by 300,000 times, and over ten times lower in 2.", "DFT refines only the potential's lowest saddle for a stage, unless that fails. "], "molecules": {"Nb(N(CH3)2)5": {"spin": "singlet", "reacting_bonds": ["Nb–N 2.03 Å, order 0.93"], "charges_e": ["Nb +0.85"], "dipole_D": 0.55, "symmetry_number": 2}, "AlH3": {"spin": "singlet", "reacting_bonds": ["Al–H 1.59 Å, order 0.95"], "charges_e": ["Al +0.49"], "dipole_D": 0.0, "symmetry_number": 6}, "NbH(N(CH3)2)4": {"spin": "singlet", "reacting_bonds": ["Nb–H 1.74 Å, order 0.91"], "charges_e": ["Nb +0.76"], "dipole_D": 1.85, "symmetry_number": 1}, "AlH2(N(CH3)2)": {"spin": "singlet", "reacting_bonds": ["Al–N 1.77 Å, order 1.20"], "charges_e": ["Al +0.49"], "dipole_D": 1.06, "symmetry_number": 2}}, "reaction_enthalpy_at_298_K_kJ_mol": {"ωB97M-V": -39.7, "PW6B95-D3(BJ)": -33.5, "PBE0-D3(BJ)": -42.8, "r²SCAN-D4": -35.4, "range": "9.3 kJ/mol, 25% of their mean size", "signs": "agree"}, "of_which_zero_point_kJ_mol": 6.2, "reaction_entropy_at_298_K_J_mol_K": 51.7, "ωB97M-V_reaction_free_energy_at_1_bar_kJ_mol": {"100 °C": -58.6, "200 °C": -63.0, "300 °C": -67.2, "400 °C": -71.2}, "paths": [{"whole_spin": "singlet", "tries": 100, "path": "The lowest found. A lower one may exist.", "stages": [{"no_barrier": "On the potential the free reactants can fall together into an intermediate with both the old and the new bonds with no barrier. ωB97X-D3(BJ) single points at 22 places on that approach, from +7 to -194 kJ/mol over those molecules in their lowest spins, show none over 4 kJ/mol, though one between two of them wouldn't show, and that functional and basis tend to bind more than ωB97M-V does."}, {"no_barrier": "On the potential the free products can fall together into an intermediate with both the old and the new bonds with no barrier. ωB97X-D3(BJ) single points at 26 places on that approach, from +8 to -109 kJ/mol over those molecules in their lowest spins, show none over 4 kJ/mol, though one between two of them wouldn't show, and that functional and basis tend to bind more than ωB97M-V does."}], "lowest_complexes_found": [{"what": "the products' complex", "enthalpy_over_the_free_reactants_at_298_K_kJ_mol": {"ωB97M-V": -175.1, "PW6B95-D3(BJ)": -169.4, "PBE0-D3(BJ)": -169.4, "r²SCAN-D4": -158.5, "range": "16.6 kJ/mol, 10% of their mean size", "signs": "agree"}, "entropy_at_298_K_J_mol_K": -176.2, "parting": ["Nb–N 2.39 Å, order 0.36", "Al–H 2.31 Å, order 0.07"], "forming": ["Nb–H 1.75 Å, order 0.82", "Al–N 1.91 Å, order 0.70"], "other_bonds_between_the_two": ["N–Al 1.94 Å, order 0.62"], "charge_on_the_first_reactants_atoms_e": 0.19}, {"what": "an intermediate with both the old and the new bonds", "enthalpy_over_the_free_reactants_at_298_K_kJ_mol": {"ωB97M-V": -157.0, "PW6B95-D3(BJ)": -157.6, "PBE0-D3(BJ)": -158.2, "r²SCAN-D4": -153.9, "range": "4.3 kJ/mol, 3% of their mean size", "signs": "agree"}, "entropy_at_298_K_J_mol_K": -168.4, "parting": ["Nb–N 2.36 Å, order 0.35", "Al–H 1.67 Å, order 0.55"], "forming": ["Nb–H 2.00 Å, order 0.35", "Al–N 1.92 Å, order 0.67"], "other_bonds_between_the_two": ["Nb–Al 2.92 Å, order 0.21"], "charge_on_the_first_reactants_atoms_e": 0.2}, {"what": "the reactants' complex", "enthalpy_over_the_free_reactants_at_298_K_kJ_mol": {"ωB97M-V": -115.7, "PW6B95-D3(BJ)": -118.5, "PBE0-D3(BJ)": -120.5, "r²SCAN-D4": -115.9, "range": "4.8 kJ/mol, 4% of their mean size", "signs": "agree"}, "entropy_at_298_K_J_mol_K": -162.3, "parting": ["Nb–N 2.32 Å, order 0.47", "Al–H 1.62 Å, order 0.90"], "forming": ["Nb–H 3.91 Å, order 0.00", "Al–N 1.98 Å, order 0.58"], "charge_on_the_first_reactants_atoms_e": 0.38}]}], "rates": {"no_saddle": "The methods enter only by the reaction's free energy, so their agreement says nothing of the rate's error.", "°C": [100, 200, 300, 400], "log10_rate_constant_cm3_per_molecule_and_s": {"hard spheres": [-9.4, -9.3, -9.3, -9.2]}, "ωB97M-V_log10_chance_per_collision": [0.0, 0.0, 0.0, 0.0], "ωB97M-V_limited_at_300_°C_by": "the reactants' meeting, so this is only a ceiling, and the need to line up can make the real rate far lower"}, "run_times": ["search over shapes, conformers and spins, with the learned potential OrbMol-v2, 2 runs (38 to 46 atoms): 208 to 304 s each on 16 vCPUs (AMD EPYC).", "ωB97X-D3(BJ) relaxations and vibrations, and single points in four functionals, in PySCF (46 atoms): 6,628 s on 32 vCPUs (AMD EPYC).", "search over shapes, conformers and spins, with the learned potential OrbMol-v2, 2 runs (4 to 12 atoms): 13 to 33 s each on 4 vCPUs (AMD EPYC, Intel Xeon).", "ωB97X-D3(BJ) relaxations and vibrations, and single points in four functionals, in PySCF, 2 runs (4 to 12 atoms): 15 to 282 s each on 4 vCPUs (AMD EPYC).", "ωB97X-D3(BJ) relaxations and vibrations, and single points in four functionals, in PySCF (38 atoms): 10,850 s on 16 vCPUs (AMD EPYC).", "search for a reaction's path, with the learned potential OrbMol-v2 (50 atoms): 1,480 s on 16 vCPUs (Intel Xeon).", "ωB97X-D3(BJ) single points along a path, in PySCF, 2 runs (50 atoms): 1,670 to 2,125 s each on 32 vCPUs (AMD EPYC).", "ωB97X-D3(BJ) relaxation of a complex, its vibrations, and single points in four functionals, in PySCF, 3 runs (50 atoms): 12,978 to 15,533 s each on 32 vCPUs (AMD EPYC, Intel Xeon)."]}